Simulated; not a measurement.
{"formula": "Li4MnSi2S7", "space_group": "Cc", "property": "altermagnetism and spin splitting", "method": {"name": "r²SCAN", "program": "dft", "known_error": "Its classing of a given order agreed with a second analysis for all 137 antiferromagnets in our tests, so it is as sure as the calculated order and structure."}, "notes": ["The remaining notes are on the crystal's structure and ground state.", "r²SCAN can choose the wrong magnetic order, or give one to a crystal that really has none."], "caution": "The crystal's structure or ground state is in some doubt; see the notes after the results.", "structure": {"cell": {"a": 16.667, "b": 6.625, "c": 10.089, "beta": 94.86}, "sites": [["Li", "4a", 0, 0.1421, 0], ["Li", "4a", 0.0665, 0.3259, 0.3437], ["Li", "4a", 0.207, 0.3158, 0.0629], ["Li", "4a", 0.2767, 0.1679, 0.4267], ["Mn", "4a", 0.4263, 0.1784, 0.1496], ["Si", "4a", 0.1373, 0.1687, 0.7236], ["Si", "4a", 0.3485, 0.3243, 0.7869], ["S", "4a", 0.0459, 0.1962, 0.5627], ["S", "4a", 0.1016, 0.3269, 0.8881], ["S", "4a", 0.1701, 0.1334, 0.2542], ["S", "4a", 0.2411, 0.3267, 0.6436], ["S", "4a", 0.3224, 0.1765, 0.9637], ["S", "4a", 0.3808, 0.3725, 0.3326], ["S", "4a", 0.4425, 0.1813, 0.6934]], "relaxed_in": "r²SCAN", "starting_structure": "a guess, made by putting other elements into another crystal's structure, and relaxing or resizing it with learned potentials"}, "values": {"is_altermagnet": false, "largest_spin_moment_within_a_sphere_μB": 4.21, "best_other_order_less_best_altermagnet_meV_per_magnetic_atom": -1.5}, "ground_state": {"method": "r²SCAN", "program": "dft", "energy_above_hull_meV_per_atom": 0, "magnetic_order": "antiferromagnetic"}, "notes_on_the_results": {"notes": ["In the calculated order, spins are parallel out to 5.57 Å, and opposed in all of the Mn–Mn pairs at 6.60 Å and in all at 6.62 Å. The real crystal's pattern can be another.", "It isn't an altermagnet, since a translation takes one spin's atoms to the other's, which makes the two spins' bands the same at every k-point. Of the orders that were searched, the best altermagnet lies 1.5 meV per Mn higher. That compares the best order of each sort on the structure and k-points of the search's rougher runs, and so leaves out what each gains by relaxing.", "The remaining notes are on the crystal's structure and ground state.", "Without a U, the gap in r²SCAN of a compound with moments on an open d shell can be several times too narrow."]}}